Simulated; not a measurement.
{"series": "Wet etching by F⁻, with 3 further water molecules: Rings of O and Si(OH)₂", "what_changes": "the ring's size", "about": "These values are gathered from the members' own records, and the series may have further members that aren't given here. A pair of members is compared in the methods that have both. The methods disagree on it if two put it in opposite orders, each by more than any stated margin, and it's otherwise too close to tell if one is within that margin. Signs are counted likewise. A percentage is null where the mean size is within the margin. Agreement between methods doesn't show that they're right.", "quantities": [{"quantity": "the free-energy barrier at 25 °C, in kJ/mol, as the largest rise from the separate reactants, their complex or an intermediate", "methods_and_checks": ["Each cluster is a free molecule, whose name gives the bond that breaks after a dash, or as atoms 1 and 2 of its SMILES, and one step's rate isn't a film's etch rate. The functionals' values are def2-TZVPD single points by PySCF 2.15.1, in SMD water unless another continuum is named, on B3LYP-D4's structures, which a learned potential proposed, and with B3LYP-D4's vibrations. Any CCSD(T) is Psi4 1.11's DLPNO, with MP2's correction to the basis limit and ωB97M-V's solvation. The separate reactants are the cluster alone, and the etchant with its waters, each at 1 mol/L but for water, which is pure. Every method's barrier is along the path whose top is the lowest found by ωB97M-V, though it may start from a minimum beside that path, and every method's highest free energy is on that same path, which needn't be the lowest by the other methods. These calculations missed their check against measurements. ωB97M-V's barriers are 13 kJ/mol (17%) off on average for molecules in water, and order 49 of 53 clearly different pairs rightly, but its differences are about as far off as the measured ones are large. Against films' etch rates it's 27 kJ/mol (30%) off for Si, Ge and their compounds, and 44 (54%) too low for metals' oxides. It orders only 24 of 35 clear pairs of films rightly, and wrongly makes nitride faster than silica in dilute HF, and Ge slower than Si in H₂O₂."], "members": [{"member": "Si(OH)₂–O in the ring Si(OH)₂O(Si(OH)₂O)", "note": "Associative.", "ωB97M-V": 20.2, "PBE0-D3(BJ)": 29.5, "r²SCAN-D4": 22.6, "LC-ωPBE-D3(BJ)": 27.4, "CCSD(T)": 26.6, "ωB97M-V in C-PCM": 20.1}, {"member": "Si(OH)₂–O in the ring Si(OH)₂O(Si(OH)₂O)₂", "note": "Associative.", "ωB97M-V": 50.3, "PBE0-D3(BJ)": 59.7, "r²SCAN-D4": 53.3, "LC-ωPBE-D3(BJ)": 59.9, "ωB97M-V in C-PCM": 48.6}, {"member": "Si(OH)₂–O in the ring Si(OH)₂O(Si(OH)₂O)₃", "note": "Associative.", "ωB97M-V": 47.9, "PBE0-D3(BJ)": 58.3, "r²SCAN-D4": 53.3, "LC-ωPBE-D3(BJ)": 56.2, "ωB97M-V in C-PCM": 51.4}], "agreement": {"margin": 4.0, "all methods": {"on_each_member's_sign": {"agree": 3, "disagree": 0}, "on_each_pair's_order": {"agree": 2, "disagree": 0, "too_close_to_tell": 1}}, "PBE0-D3(BJ) against ωB97M-V": {"on_each_member's_sign": {"agree": 3, "disagree": 0}, "on_each_pair's_order": {"agree": 2, "disagree": 0, "too_close_to_tell": 1}, "mean_difference": 9.7, "mean_absolute_difference_as_percent_of_the_mean_size": 24.6, "mean_absolute_difference_in_changes_between_members_as_percent_of_their_mean_size": 3.7}, "r²SCAN-D4 against ωB97M-V": {"on_each_member's_sign": {"agree": 3, "disagree": 0}, "on_each_pair's_order": {"agree": 2, "disagree": 0, "too_close_to_tell": 1}, "mean_difference": 3.6, "mean_absolute_difference_as_percent_of_the_mean_size": 9.1, "mean_absolute_difference_in_changes_between_members_as_percent_of_their_mean_size": 10.0}, "LC-ωPBE-D3(BJ) against ωB97M-V": {"on_each_member's_sign": {"agree": 3, "disagree": 0}, "on_each_pair's_order": {"agree": 2, "disagree": 0, "too_close_to_tell": 1}, "mean_difference": 8.37, "mean_absolute_difference_as_percent_of_the_mean_size": 21.2, "mean_absolute_difference_in_changes_between_members_as_percent_of_their_mean_size": 8.0}, "ωB97M-V in C-PCM against ωB97M-V": {"on_each_member's_sign": {"agree": 3, "disagree": 0}, "on_each_pair's_order": {"agree": 2, "disagree": 0, "too_close_to_tell": 1}, "mean_difference": 0.567, "mean_absolute_difference_as_percent_of_the_mean_size": 4.5, "mean_absolute_difference_in_changes_between_members_as_percent_of_their_mean_size": 17.3}}}, {"quantity": "the path's highest free energy above the separate reactants at 25 °C, in kJ/mol", "methods_and_checks": ["Each cluster is a free molecule, whose name gives the bond that breaks after a dash, or as atoms 1 and 2 of its SMILES, and one step's rate isn't a film's etch rate. The functionals' values are def2-TZVPD single points by PySCF 2.15.1, in SMD water unless another continuum is named, on B3LYP-D4's structures, which a learned potential proposed, and with B3LYP-D4's vibrations. Any CCSD(T) is Psi4 1.11's DLPNO, with MP2's correction to the basis limit and ωB97M-V's solvation. The separate reactants are the cluster alone, and the etchant with its waters, each at 1 mol/L but for water, which is pure. Every method's barrier is along the path whose top is the lowest found by ωB97M-V, though it may start from a minimum beside that path, and every method's highest free energy is on that same path, which needn't be the lowest by the other methods. These calculations missed their check against measurements. ωB97M-V's barriers are 13 kJ/mol (17%) off on average for molecules in water, and order 49 of 53 clearly different pairs rightly, but its differences are about as far off as the measured ones are large. Against films' etch rates it's 27 kJ/mol (30%) off for Si, Ge and their compounds, and 44 (54%) too low for metals' oxides. It orders only 24 of 35 clear pairs of films rightly, and wrongly makes nitride faster than silica in dilute HF, and Ge slower than Si in H₂O₂."], "members": [{"member": "Si(OH)₂–O in the ring Si(OH)₂O(Si(OH)₂O)", "ωB97M-V": 20.2, "PBE0-D3(BJ)": 21.2, "r²SCAN-D4": 12.2, "LC-ωPBE-D3(BJ)": 27.4, "CCSD(T)": 26.6, "ωB97M-V in C-PCM": 14.6}, {"member": "Si(OH)₂–O in the ring Si(OH)₂O(Si(OH)₂O)₂", "ωB97M-V": 38.1, "PBE0-D3(BJ)": 39.4, "r²SCAN-D4": 29.3, "LC-ωPBE-D3(BJ)": 51.6, "ωB97M-V in C-PCM": 28.5}, {"member": "Si(OH)₂–O in the ring Si(OH)₂O(Si(OH)₂O)₃", "ωB97M-V": 32.4, "PBE0-D3(BJ)": 34.2, "r²SCAN-D4": 23.5, "LC-ωPBE-D3(BJ)": 45.9, "ωB97M-V in C-PCM": 25.3}], "agreement": {"margin": 4.0, "all methods": {"on_each_member's_sign": {"agree": 3, "disagree": 0}, "on_each_pair's_order": {"agree": 2, "disagree": 0, "too_close_to_tell": 1}}, "PBE0-D3(BJ) against ωB97M-V": {"on_each_member's_sign": {"agree": 3, "disagree": 0}, "on_each_pair's_order": {"agree": 3, "disagree": 0}, "mean_difference": 1.37, "mean_absolute_difference_as_percent_of_the_mean_size": 4.5, "mean_absolute_difference_in_changes_between_members_as_percent_of_their_mean_size": 4.5}, "r²SCAN-D4 against ωB97M-V": {"on_each_member's_sign": {"agree": 3, "disagree": 0}, "on_each_pair's_order": {"agree": 3, "disagree": 0}, "mean_difference": -8.57, "mean_absolute_difference_as_percent_of_the_mean_size": 28.3, "mean_absolute_difference_in_changes_between_members_as_percent_of_their_mean_size": 5.0}, "LC-ωPBE-D3(BJ) against ωB97M-V": {"on_each_member's_sign": {"agree": 3, "disagree": 0}, "on_each_pair's_order": {"agree": 3, "disagree": 0}, "mean_difference": 11.4, "mean_absolute_difference_as_percent_of_the_mean_size": 37.7, "mean_absolute_difference_in_changes_between_members_as_percent_of_their_mean_size": 35.2}, "ωB97M-V in C-PCM against ωB97M-V": {"on_each_member's_sign": {"agree": 3, "disagree": 0}, "on_each_pair's_order": {"agree": 2, "disagree": 0, "too_close_to_tell": 1}, "mean_difference": -7.43, "mean_absolute_difference_as_percent_of_the_mean_size": 24.6, "mean_absolute_difference_in_changes_between_members_as_percent_of_their_mean_size": 22.3}}}]}